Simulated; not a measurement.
{"property": "cleavage with guests", "host": "Cu", "host_structure": "fcc", "plane": "(1 1 1)", "guest": "As on Cu sites", "coverage": "4.52 per nm², which is 1 in 4 of the plane's own cells", "series": ["The cleavage of fcc Cu on (1 1 1), with guests on Cu sites, 1 in 4 cells", "The cleavage of fcc Cu on (1 1 1), with As on Cu sites"], "definition": "The guests lie in an ordered sheet at the cut. The work of separation is the energy to part the crystal at a cut, per unit area, and so is the sum of the two new faces' energies. The rigid one moves the two sides apart with no atom relaxed, and the traction is its slope with the opening. The relaxed work's change for each guest is the guest's energy on the new face less that in the crystal, which is the segregation energy in Rice and Wang's theory of embrittlement. A negative one weakens the crystal. The number of guests is fixed, as in a fast fracture, and every cell is neutral. The relaxed work takes them from their lowest form in the crystal to their lowest on a face, and the rigid one parts the crystal as it has relaxed around them. The rigid values are those of one cut. The cut one layer further along, or one that leaves the guests on the other half, can be weaker. Other defects of the same atoms in the crystal, such as an interstitial guest beside a vacancy, weren't searched, and may be lower. The z axis is the plane's normal, so a slab's upper face is (1 1 1).", "method": "r²SCAN in VASP 6.6.1 (a patched build), on 28 sites that are 14.4 Å thick, in a cell of 5.05 × 5.05 Å at 60°, with about 12.5 Å of vacuum once they're apart. The learned potential PET-MAD ranked the plane's cuts, of which r²SCAN's lowest was taken, and searched the clean faces for a reconstruction in this cell. It then relaxed the guest from the faces' outermost Cu sites, and from each sort of Cu site in the crystal, in 22 relaxations. r²SCAN relaxed the lowest forms, and every value and structure here is DFT's. In the crystal the plane's lattice and the cell's lean were held, and its height relaxed on the coarser mesh, so the traction at no opening isn't quite zero. The guest was given no moment of its own in its relaxations. Proposed forms in which a layer peels off, or a whole dense plane of a clean face slides onto other sites, were left out, since in a metastable crystal they begin another phase. The slab's middle, with 4 of its atoms, was held as in the crystal. The rest was relaxed on 36 k-points, and the energy is on 108 k-points, with Methfessel–Paxton smearing of 0.3 eV and, where its faces differ, a dipole correction. A relaxation had that only if the slab has a gap and its two vacuum levels differ by over 1 eV. The closed cell has the same points in the plane, and its cut was opened by lengthening its third vector, with fewer points along that as it opens, which can move the curve's tail by up to 3% of the work. All values are from plane waves to 600 eV and the PAW datasets Cu_GW and As_d. Stresses were corrected for the basis's Pulay stress. The clean cells were run without spin. PBEsol, RPBE and r²SCAN+rVV10 repeated the key energies, and the traction at r²SCAN's peak, as single points on its structures, strained to their own lattices, but for r²SCAN+rVV10, which is on r²SCAN's. The other functionals had the starting moments of r²SCAN's magnetic states, and tried no others. Bader's charges are from critic2. Neighbours are listed out to 3.08 Å, or to 1.22 times the nearest one's distance if that is more, and gaps are those on the k-mesh. There is no spin–orbit coupling, zero-point motion or temperature.", "known_errors": "On the cases calculated so far, the main method missed its check against published measurements, most of them taken from abstracts or at second hand: against solutes' measured enthalpies of segregation to elements' surfaces, the sign was right in 63 of 69. The size was off by 85% (0.33 eV) at the median of 30, and typically 1.7 times the measured one, and the order was right in 87% of the pairs whose measurements differ by over 30%. In a few tests, a finer k-mesh, a thicker slab or single points in a second code, our DFT code, moved a guest's change in the relaxed work by about 0.01 eV, or under 1% of its cell's work. A harder search of 9 random cases moved none by over 0.01 eV. Those forms are included, but a face, or a guest on a site, may have a lower one too. The changes in the rigid work and the traction depend far more on the guest's form, and on how it lies to the cut: with N in AlN, two equally low forms give the first as 0.0 and −1.0 eV. ", "change_in_the_relaxed_work_eV_per_guest": {"r2SCAN": -1.27, "PBEsol": -1.15, "RPBE": -0.97, "r2SCAN+rVV10": -1.27}, "agreement_on_that_change": "The methods agree on the sign. They span 0.3 eV, or 26% of their mean size.", "change_in_the_relaxed_work_percent": {"r2SCAN": -29.3, "PBEsol": -25.4, "RPBE": -29.9, "r2SCAN+rVV10": -24.6}, "change_in_the_rigid_work_eV_per_guest": {"r2SCAN": -1.21, "PBEsol": -1.1, "RPBE": -0.93, "r2SCAN+rVV10": -1.21}, "change_in_the_peak_traction_percent": {"r2SCAN": -26.0, "PBEsol": -21.8, "RPBE": -23.4, "r2SCAN+rVV10": -24.0}, "agreement_on_the_traction's_change": "The methods agree on the sign. They span 4.2 percentage points, or 18% of their mean size.", "relaxed_work_of_separation_J_per_m2": {"with_guests": {"r2SCAN": 2.22, "PBEsol": 2.45, "RPBE": 1.56, "r2SCAN+rVV10": 2.81}, "clean": {"r2SCAN": 3.14, "PBEsol": 3.29, "RPBE": 2.22, "r2SCAN+rVV10": 3.72}}, "peak_traction_GPa": {"with_guests": {"r2SCAN": 16.5, "PBEsol": 18.6, "RPBE": 13.3, "r2SCAN+rVV10": 18.3}, "clean": {"r2SCAN": 22.2, "PBEsol": 23.7, "RPBE": 17.3, "r2SCAN+rVV10": 24.0}}, "cut": {"bonds_broken_in_the_cell": "12 Cu–Cu of 2.53 Å", "outermost_atoms": "4 Cu on both faces", "gap_between_its_atomic_planes_ang": 2.06}, "perfect_crystal_r2SCAN": {"space_group": "Fm-3m (225)", "conventional_cell_to_which_the_indices_refer": {"a_ang": 3.573}, "atoms": [{"element": "Cu", "neighbours_ang": "12 Cu at 2.527", "bader_charge_e": 0.0}]}, "guest_in_the_crystal_r2SCAN": {"distance_from_the_cut's_middle_ang": 1.07, "neighbours_ang": "6 Cu at 2.527, 6 Cu at 2.591", "bader_charge_e": -0.32, "expansion_along_the_normal_ang": 0.13, "starts_on_the_coarser_mesh": [{"start": "one of the search's", "ended": "as the one given"}], "structure": {"cell_ang": [[5.053, 0.0, 0.0], [2.527, 4.376, 0.0], [-2.527, -1.459, 14.573]], "atoms_ang": ["Cu 1.263 0.729 1.098", "Cu 2.528 1.459 3.153", "Cu 3.790 2.188 5.217", "Cu 5.054 2.918 7.277", "Cu 6.317 3.647 9.338", "Cu 7.568 4.369 11.401", "Cu 2.514 2.925 1.091", "Cu 3.790 3.646 3.153", "Cu 5.054 4.376 5.215", "Cu 6.317 5.105 7.277", "Cu 7.581 5.835 9.338", "Cu 8.844 6.579 11.401", "Cu 10.107 7.294 13.532", "Cu 3.790 0.715 1.091", "Cu 5.052 1.459 3.153", "Cu 6.317 2.189 5.215", "Cu 7.579 2.918 7.277", "Cu 8.844 3.648 9.338", "Cu 10.119 4.369 11.401", "Cu 11.370 5.106 13.532", "Cu 5.066 2.925 1.091", "Cu 6.317 3.647 3.154", "Cu 7.579 4.376 5.215", "Cu 8.844 5.106 7.275", "Cu 10.106 5.835 9.338", "Cu 11.370 6.565 11.393", "Cu 12.634 7.294 13.532", "As 8.844 5.106 13.532"]}}, "guest_on_a_face_r2SCAN": {"face": "upper", "height_over_the_host's_outermost_atom_ang": 0.28, "neighbours_ang": "6 Cu at 2.542, 3 Cu at 2.738", "bader_charge_e": -0.39, "work_function_eV": {"upper_face": 4.64, "lower_face": 4.85}, "starts_on_the_coarser_mesh": [{"start": "one of the search's", "ended": "as the one given"}], "structure": {"cell_ang": [[5.053, 0.0, 0.0], [2.527, 4.376, 0.0], [0.0, 0.0, 24.9]], "atoms_ang": ["Cu 1.263 0.730 6.296", "Cu 2.526 1.459 8.336", "Cu 3.790 2.189 10.386", "Cu 5.053 2.918 12.439", "Cu 6.316 3.647 14.523", "Cu 7.590 4.382 16.562", "Cu 2.527 2.918 6.296", "Cu 3.790 3.648 8.336", "Cu 5.051 4.378 10.387", "Cu 6.316 5.106 12.439", "Cu 7.581 5.835 14.489", "Cu 8.843 6.554 16.562", "Cu 10.110 7.292 18.609", "Cu 3.790 0.731 6.296", "Cu 5.053 1.459 8.336", "Cu 6.316 2.187 10.387", "Cu 7.580 2.918 12.439", "Cu 8.843 3.648 14.489", "Cu 10.097 4.382 16.562", "Cu 11.370 5.110 18.609", "Cu 5.052 2.918 6.296", "Cu 6.316 3.647 8.339", "Cu 7.581 4.378 10.387", "Cu 8.843 5.106 12.439", "Cu 10.106 5.835 14.489", "Cu 11.370 6.565 16.521", "Cu 12.630 7.292 18.609", "As 8.843 5.106 18.887"]}}, "clean_slab_r2SCAN": {"work_function_eV": 4.85, "largest_move_from_the_crystal's_sites_ang": 0.03}, "rigid_opening_with_guests_r2SCAN": {"columns": ["opening_ang", "energy_J_per_m2", "traction_GPa"], "rows": ["0 | 0.0 | -0.07", "0.25 | 0.21 | 14.0", "0.45 | 0.526 | 16.5", "0.65 | 0.85 | 15.6", "0.9 | 1.209 | 12.8", "1.4 | 1.711 | 7.35", "2.2 | 2.081 | 2.58", "apart | 2.274 | –"]}, "rigid_opening_clean_r2SCAN": {"columns": ["opening_ang", "energy_J_per_m2", "traction_GPa"], "rows": ["0 | 0.0 | -0.19", "0.25 | 0.274 | 18.7", "0.45 | 0.694 | 22.2", "0.65 | 1.133 | 21.2", "0.9 | 1.622 | 17.8", "1.4 | 2.318 | 10.5", "2.2 | 2.866 | 4.09", "apart | 3.148 | –"]}, "run_times": ["r²SCAN relaxation of the crystal, in VASP (1 atoms): 227 s on 16 vCPUs (AMD EPYC).", "a search of cuts and their faces on the learned potential PET-MAD (7 atoms): 66 s on 16 vCPUs (Intel Xeon).", "r²SCAN relaxation of a slab, in VASP (7 atoms): 104 s on 16 vCPUs (AMD EPYC).", "r²SCAN relaxation of a slab, from a shake, in VASP (7 atoms): 236 s on 16 vCPUs (AMD EPYC).", "a search of faces in a wider cell on the learned potential PET-MAD (28 atoms): 185 s on 16 vCPUs (AMD EPYC).", "r²SCAN relaxation of a slab, in VASP, 2 runs (28 atoms): 208 to 561 s each on 32 vCPUs (AMD EPYC).", "r²SCAN relaxation of a slab, from a shake, in VASP (28 atoms): 1,334 s on 32 vCPUs (AMD EPYC).", "a search of a guest's sites on the learned potential PET-MAD (28 atoms): 105 s on 16 vCPUs (AMD EPYC).", "r²SCAN single point of the closed cell, in VASP, 3 runs (28 atoms): 262 to 1,011 s each on 32 vCPUs (AMD EPYC, Intel Xeon).", "r²SCAN single point of a slab, in VASP, 4 runs (28 atoms): 342 to 851 s each on 32 vCPUs (AMD EPYC).", "r²SCAN single point of a partly opened cut, in VASP, 12 runs (28 atoms): 322 to 613 s each on 32 vCPUs (AMD EPYC, Intel Xeon).", "PBEsol relaxation of the crystal, in VASP (1 atoms): 38 s on 16 vCPUs (AMD EPYC).", "PBEsol single point of the closed cell, in VASP, 2 runs (28 atoms): 384 to 480 s each on 32 vCPUs (AMD EPYC, Intel Xeon).", "PBEsol single point of a slab, in VASP, 4 runs (28 atoms): 201 to 338 s each on 32 vCPUs (AMD EPYC, Intel Xeon).", "PBEsol single point of a partly opened cut, in VASP, 2 runs (28 atoms): 206 to 246 s each on 32 vCPUs (AMD EPYC).", "RPBE relaxation of the crystal, in VASP (1 atoms): 43 s on 16 vCPUs (AMD EPYC).", "RPBE single point of the closed cell, in VASP, 2 runs (28 atoms): 441 to 689 s each on 32 vCPUs (AMD EPYC).", "RPBE single point of a slab, in VASP, 4 runs (28 atoms): 289 to 377 s each on 32 vCPUs (AMD EPYC, Intel Xeon).", "RPBE single point of a partly opened cut, in VASP, 2 runs (28 atoms): 268 to 338 s each on 32 vCPUs (AMD EPYC, Intel Xeon).", "r²SCAN+rVV10 single point of the closed cell, in VASP, 2 runs (28 atoms): 896 to 982 s each on 32 vCPUs (AMD EPYC).", "r²SCAN+rVV10 single point of a slab, in VASP, 4 runs (28 atoms): 463 to 547 s each on 32 vCPUs (AMD EPYC, Intel Xeon).", "r²SCAN+rVV10 single point of a partly opened cut, in VASP, 2 runs (28 atoms): 429 to 475 s each on 32 vCPUs (AMD EPYC, Intel Xeon).", "r²SCAN relaxation of the crystal with its guest, in VASP (28 atoms): 359 s on 32 vCPUs (AMD EPYC)."]}